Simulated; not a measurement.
{"formula": "SrMn6Ge6", "space_group": "Cmmm", "property": "magnetic ground state among collinear orders", "method": {"name": "r²SCAN", "program": "dft", "known_error": "On metals of V to Ni other than oxides and halides in our tests, it told rightly whether a magnet has a net moment or is an antiferromagnet in 82 of 96, made strong magnets' net moments 14% too large on average, and gave moments to 13 of 22 that have no magnetic order. Its competing phases and elements may have used any of our builds. Put on one zero, their energies agreed within 0.13 meV per atom in nine of ten, but about one magnetic run in fifty ended in another state."}, "notes": ["The moments are spins alone, and a site's is that within a sphere whose radius is about 0.4 of its atom's shortest bond.", "A label such as Mn1 counts that element's sites, in the structure's order.", "Plain r²SCAN's moments in the antiferromagnetic metals that we tested were about right where the measured ones are large, but 1 to 2 μB too high where those are about 2 μB or less. Plain r²SCAN also gives moments, small or large, to many metals that have no magnetic order.", "r²SCAN's large moments on Mn made several metals' volumes over 5% too large in our tests."], "caution": "Some of these results are doubtful; see the notes after them.", "values": {"magnetic_order": "antiferromagnetic", "kind_of_order_is_decided_in_this_method": true, "net_moment_μB_per_formula_unit": 0.0, "site_moments_μB": {"Mn1": [3.62, -3.62], "Mn2": [3.55, -3.55], "Ge2": [0.05, -0.05]}, "list_of_orders": [{"order": "the ground state's order (spins opposed in 2/3 of the Mn–Mn pairs at 2.78 Å, none at 4.02 Å and all at 4.19 Å)", "energy_meV_per_magnetic_atom": -3.1}, {"order": "parallel spins", "energy_meV_per_magnetic_atom": 0}, {"order": "spins opposed in 2/3 of the Mn–Mn pairs at 2.78 Å, all at 4.02 Å and all at 4.19 Å", "energy_meV_per_magnetic_atom": 10.3}, {"order": "spins opposed in 2/3 of the Mn–Mn pairs at 2.78 Å, none at 4.02 Å and none at 4.19 Å", "energy_meV_per_magnetic_atom": 13.7}]}, "structure": {"cell": {"a": 5.556, "b": 9.629, "c": 8.237}, "sites": [["Sr", "2a", 0, 0, 0], ["Mn", "4l", 0, 0.5, 0.2659], ["Mn", "8m", 0.25, 0.25, 0.2521], ["Ge", "4i", 0, 0.3387, 0], ["Ge", "4j", 0, 0.3206, 0.5], ["Ge", "4k", 0, 0, 0.3507]], "relaxed_in": "r²SCAN", "starting_structure": "a guess, made by putting other elements into another crystal's structure, and relaxing or resizing it with learned potentials"}, "ground_state": {"method": "r²SCAN", "program": "dft", "energy_above_hull_meV_per_atom": 128}, "notes_on_the_results": {"notes": ["By their coarse meshes of k-points, the list's energies can be several meV off.", "The crystal's relaxation began in space group P6/mmm with 13 atoms in the primitive cell, and didn't keep that symmetry.", "Spins are opposed in all of the Mn1–Mn2 pairs at 2.78 Å and in none of the Mn1–Mn1 pairs at 3.86 Å.", "This is the lowest state found from 28 collinear starts. The list's distances and energies, per Mn, are from rougher runs with fewer k-points, on one structure from earlier in the search, far from the final one. With the two compared states relaxed and with the full k-points, this state lies 7.5 meV per Mn below parallel spins. The list leaves out further states, from +32 up.", "By our own fit to the orders' energies, the couplings compete. So a non-collinear order, which this search leaves out, is likely to be lower."]}}